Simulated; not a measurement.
{"property": "cleavage", "host": "GaN", "host_structure": "wurtzite", "plane": "(0 0 0 1)", "series": ["The cleavage of wurtzite GaN", "The cleavage of wurtzite crystals on (0 0 0 1)"], "definition": "The work of separation is the energy to part the crystal at a cut, per unit area, and so is the sum of the two new faces' energies. The rigid one moves the two sides apart with no atom relaxed, and the traction is its slope with the opening. The cut is the one with the lowest relaxed work that was found in the plane's own cell, and the lowest work also counts any wider cell that was searched. Griffith's toughness is the stress intensity at which a sharp mode-I crack on this plane releases the lowest work, by anisotropic elasticity in plane strain. It is given as a range over the directions of the crack's front. It leaves out lattice trapping and plastic flow, so a ductile metal's real toughness is far higher. The z axis is the plane's normal, so a slab's upper face is (0 0 0 1).", "method": "r²SCAN in VASP 6.6.1 (a patched build), on 16 atoms that are 20.8 Å thick, in a cell of 3.19 × 3.19 Å at 60°, with about 12.5 Å of vacuum once they're apart. The learned potential PET-MAD ranked 3 cuts of the plane's own cell, and searched the lowest for other forms, in 62 relaxations from shakes and bursts of heat. It searched 1 doubled cell and the 2×2 one likewise, for reconstructions and stepped cuts, in 3518 more. r²SCAN then relaxed the starts that are listed, and every value and structure here is DFT's. No atom was added or removed, and a reconstruction of a longer period would be missed. Forms in which N or O pairs as in a molecule were left out, where there was any other. Proposed forms in which a layer peels off were left out, since in a metastable crystal they begin another phase. So were clean faces on which the search's heat or hard shakes had put an atom on another element's site, or sunk one metal below another, which takes diffusion. The slab's middle, with 4 of its atoms, was held as in the crystal. The rest was relaxed on 48 k-points, and the energy is on 144 k-points, with Gaussian smearing of 0.1 eV and, where its faces differ, a dipole correction. A relaxation had that only if the slab has a gap and its two vacuum levels differ by over 1 eV. The closed cell has the same points in the plane, and its cut was opened by lengthening its third vector, with fewer points along that as it opens. All values are from plane waves to 600 eV and the PAW datasets Ga_h and N_GW_new. Stresses were corrected for the basis's Pulay stress. Moments, parallel on each face, were tried on the atoms that lose bonds, in the rigid cut and in any low slab with a gap under 0.6 eV. A magnetic state is given if it's over 4 meV lower, so where moments are just setting in, a traction can be too high by a few per cent of the peak. PBEsol and r²SCAN+rVV10 repeated the key energies, and the traction at r²SCAN's peak, as single points on its structures, strained to their own lattices, but for r²SCAN+rVV10, which is on r²SCAN's. The other functionals had the starting moments of r²SCAN's magnetic states, and tried no others. Bader's charges are from critic2. Neighbours are listed out to 2.38 Å, or to 1.22 times the nearest one's distance if that is more, and gaps are those on the k-mesh. There is no spin–orbit coupling, zero-point motion or temperature.", "known_errors": "On the cases calculated so far, the main method missed its check against published measurements, most of them taken from abstracts or at second hand: Griffith's toughness was off by 31% (0.18 MPa√m) at the median of 37 measured planes of brittle crystals, and too low in 25, and the order was right in 92% of the pairs whose measurements differ by over 30%. The plane of lowest toughness was one that is seen to cleave most readily in 36 of 47 crystals. In a sample of planes, a finer k-mesh or a thicker slab moved the work by under 1%, but by 3% where a face reconstructs deeply. Single points in a second code, our DFT code, on the same structures gave most works within 2%, and all within about 4%. With dispersion a slab still attracts its images: twice the vacuum raised such functionals' works by up to 0.013 J/m², which is 3% of a layered crystal's. A harder search of the wider cells was then added wherever a wider form competes, except in metallic elements, but such a plane may have a still lower one. The traction is that of the cut of the lowest rigid work, and on the learned potential another cut's peak is over 10% lower in 4% of planes.", "doubts": ["Some of these results are doubtful; see the notes after them."], "rigid_work_of_separation_J_per_m2": {"r2SCAN": 6.57, "PBEsol": 6.5, "r2SCAN+rVV10": 6.98}, "relaxed_work_of_separation_J_per_m2": {"r2SCAN": 6.15, "PBEsol": 6.05, "r2SCAN+rVV10": 6.55, "HSE06": null}, "relaxed_work_of_separation_in_a_wider_cell_J_per_m2": {"r2SCAN": 5.31, "PBEsol": 5.08, "r2SCAN+rVV10": 5.75, "HSE06": null}, "agreement_on_the_lowest_work": "The methods span 0.67 J/m², or 12% of their mean size.", "peak_traction_GPa": {"r2SCAN": 46.0, "PBEsol": 43.6, "r2SCAN+rVV10": 47.1}, "agreement_on_the_traction": "The methods span 3.5 GPa, or 8% of their mean size.", "opening_at_the_peak_r2SCAN_ang": 0.51, "Griffith_toughness_r2SCAN_MPa_sqrt_m": [1.3, 1.3], "stiffness_along_the_normal_r2SCAN_GPa": 397, "cut": {"bonds_broken_in_the_cell": "1 Ga–N of 1.96 Å", "outermost_atoms": "1 Ga on the upper face and 1 N on the lower", "gap_between_its_atomic_planes_ang": 1.96, "bonds_broken_per_nm2": 11.4, "rigid_work_per_broken_bond_r2SCAN_eV": 3.61}, "perfect_crystal_r2SCAN": {"space_group": "P6_3mc (186)", "conventional_cell_to_which_the_indices_refer": {"a_ang": 3.187, "c_ang": 5.192, "gamma": 120.0}, "gap_eV": 2.31, "atoms": [{"element": "N", "neighbours_ang": "4 Ga at 1.950", "bader_charge_e": -1.63}, {"element": "Ga", "neighbours_ang": "4 N at 1.950", "bader_charge_e": 1.63}]}, "rigid_opening_r2SCAN": {"columns": ["opening_ang", "energy_J_per_m2", "traction_GPa", "gap_eV", "largest_moment_muB"], "rows": ["0 | 0.0 | -0.09 | 2.31 | –", "0.15 | 0.229 | 27.6 | 2.06 | –", "0.3 | 0.75 | 40.3 | 1.64 | –", "0.45 | 1.397 | 45.4 | 1.19 | –", "0.51 | 1.663 | 46.0 | 1.01 | –", "0.6 | 2.073 | 45.2 | 0.76 | –", "0.8 | 2.95 | 42.0 | 0.27 | –", "1.05 | 3.928 | 35.9 | 0.0 | –", "1.4 | 4.995 | 23.8 | 0.0 | 0.22", "1.9 | 5.865 | 12.0 | 0.0 | 0.37", "2.6 | 6.338 | 3.12 | 0.0 | 0.43", "3.6 | 6.493 | 0.34 | 0.0 | 0.45", "apart | 6.569 | – | 0.0 | 0.47"]}, "starts_on_the_coarser_mesh_r2SCAN": [{"start": "the rigid cut", "work_J_per_m2": 6.64}, {"start": "a trial of moments", "work_J_per_m2": 6.15, "ended": "as the one given"}, {"start": "a shake of the best", "work_J_per_m2": 6.15}, {"start": "the potential's lowest", "cells": 4, "cut": "another, which is stepped", "work_J_per_m2": 5.31, "ended": "as the one given"}, {"start": "the potential's lowest", "cells": 4, "cut": "another, which is stepped", "work_J_per_m2": 5.59}, {"start": "a trial of moments", "cells": 4, "cut": "another, which is stepped", "work_J_per_m2": 5.58}, {"start": "the potential's lowest", "cells": 4, "work_J_per_m2": 6.49}, {"start": "a trial of moments", "cells": 4, "work_J_per_m2": 6.24}, {"start": "a shake of the best", "cells": 4, "cut": "another, which is stepped", "work_J_per_m2": 5.32}], "relaxed_slab_r2SCAN": {"slab_gap_eV": 0.0, "work_function_eV": {"upper_face": 4.28, "lower_face": 5.54}, "moment_muB_per_cell": 1.31, "outermost_atoms_of_the_upper_face": [{"element": "Ga", "depth_ang": 0.0, "moved_outwards_ang": 0.02, "moved_sideways_ang": 0.0, "neighbours_ang": "3 N at 1.950", "bader_charge_e": 1.22, "moment_muB": 0.12}, {"element": "N", "depth_ang": 0.64, "moved_outwards_ang": 0.02, "moved_sideways_ang": 0.0, "neighbours_ang": "3 Ga at 1.950, 1 Ga at 1.983", "bader_charge_e": -1.58, "moment_muB": 0.14}], "outermost_atoms_of_the_lower_face": [{"element": "N", "depth_ang": 0.0, "moved_outwards_ang": -0.2, "moved_sideways_ang": 0.0, "neighbours_ang": "3 Ga at 1.886", "bader_charge_e": -1.32, "moment_muB": 0.43}, {"element": "Ga", "depth_ang": 0.41, "moved_outwards_ang": 0.03, "moved_sideways_ang": 0.0, "neighbours_ang": "3 N at 1.886, 1 N at 2.017", "bader_charge_e": 1.66, "moment_muB": -0.01}, {"element": "N", "depth_ang": 2.43, "moved_outwards_ang": -0.03, "moved_sideways_ang": 0.0, "neighbours_ang": "3 Ga at 1.937, 1 Ga at 2.017", "bader_charge_e": -1.6, "moment_muB": 0.08}], "structure": {"cell_ang": [[3.187, 0.0, 0.0], [1.594, 2.76, 0.0], [0.0, 0.0, 31.3]], "atoms_ang": ["N -1.594 0.920 6.446", "Ga -1.594 -0.920 6.859", "N -1.594 -0.920 8.875", "Ga -1.594 0.920 9.479", "N -1.594 0.920 11.454", "Ga -1.594 -0.920 12.067", "N -1.594 -0.920 14.038", "Ga -1.594 0.920 14.678", "N -1.594 0.920 16.634", "Ga -1.594 -0.920 17.274", "N -1.594 -0.920 19.247", "Ga -1.594 0.920 19.864", "N -1.594 0.920 21.839", "Ga -1.594 -0.920 22.455", "N -1.594 -0.920 24.439", "Ga -1.594 0.920 25.083"]}}, "slab_in_the_wider_cell_r2SCAN": {"cell": "6.37 × 6.37 Å at 60°", "sort": "a stepped cut, which shares the atoms otherwise between the sides", "slab_gap_eV": 0.0, "work_function_eV": {"upper_face": 3.76, "lower_face": 3.98}, "outermost_atoms_of_the_upper_face": [{"element": "Ga", "depth_ang": 0.0, "neighbours_ang": "2 N at 1.843, 1 N at 1.916", "bader_charge_e": 1.52}, {"element": "N", "depth_ang": 0.26, "neighbours_ang": "3 Ga at 1.916, 1 Ga at 2.076", "bader_charge_e": -1.6}, {"element": "N", "depth_ang": 0.27, "neighbours_ang": "2 Ga at 1.843, 1 Ga at 1.945", "bader_charge_e": -1.49}, {"element": "Ga", "depth_ang": 2.21, "neighbours_ang": "2 N at 1.940, 2 N at 1.976", "bader_charge_e": 1.61}, {"element": "Ga", "depth_ang": 2.34, "neighbours_ang": "3 N at 1.926, 1 N at 2.076", "bader_charge_e": 1.6}], "outermost_atoms_of_the_lower_face": [{"element": "Ga", "depth_ang": 0.0, "neighbours_ang": "3 N at 1.971", "bader_charge_e": 1.33}, {"element": "N", "depth_ang": 0.96, "neighbours_ang": "1 Ga at 1.971, 3 Ga at 1.998", "bader_charge_e": -1.55}, {"element": "N", "depth_ang": 1.04, "neighbours_ang": "3 Ga at 1.850", "bader_charge_e": -1.57}, {"element": "Ga", "depth_ang": 1.32, "neighbours_ang": "3 N at 1.993, 1 N at 2.106", "bader_charge_e": 1.66}, {"element": "Ga", "depth_ang": 1.72, "neighbours_ang": "1 N at 1.850, 1 N at 1.937, 2 N at 2.001", "bader_charge_e": 1.59}], "structure": {"cell_ang": [[6.375, 0.0, 0.0], [3.187, 5.521, 0.0], [0.0, 0.0, 33.3]], "atoms_ang": ["N -1.593 -0.921 10.866", "N -0.001 1.840 10.637", "N 1.591 -0.922 10.866", "N 3.186 1.842 10.866", "Ga -3.189 -0.001 7.211", "Ga -0.001 3.655 11.423", "Ga 1.571 0.933 11.423", "Ga 3.186 3.680 11.496", "N -1.699 0.859 8.173", "N -0.001 3.800 8.174", "N 1.697 0.859 8.174", "N 3.186 3.680 8.255", "Ga -1.492 -0.980 8.933", "Ga -0.001 1.840 8.531", "Ga 1.489 -0.980 8.933", "Ga 3.186 1.959 8.933", "N -1.594 -0.920 15.993", "N 0.000 1.840 15.993", "N 1.594 -0.920 15.993", "N 3.187 1.840 15.993", "Ga -1.573 0.933 11.423", "Ga 0.000 3.681 16.634", "Ga 1.594 0.920 16.634", "Ga 3.187 3.681 16.634", "N -1.586 0.925 13.390", "N 0.000 3.671 13.390", "N 1.585 0.925 13.390", "N 3.187 3.681 13.433", "Ga -1.594 -0.920 14.038", "Ga 0.000 1.840 14.038", "Ga 1.594 -0.920 14.038", "Ga 3.187 1.840 14.038", "N -1.592 -0.921 21.184", "N 0.003 1.842 21.184", "N 1.595 -0.919 21.190", "N 3.188 1.842 21.184", "Ga -1.594 0.920 16.634", "Ga 0.005 3.679 21.824", "Ga 1.595 0.926 21.824", "Ga 3.185 3.679 21.825", "N -1.594 0.920 18.589", "N 0.000 3.681 18.589", "N 1.594 0.920 18.589", "N 3.187 3.681 18.589", "Ga -1.594 -0.920 19.229", "Ga 0.000 1.840 19.229", "Ga 1.594 -0.920 19.229", "Ga 3.187 1.840 19.229", "N -1.591 -0.898 26.410", "N -0.016 1.831 26.410", "N 1.596 -0.919 26.415", "N 3.208 1.832 26.410", "Ga -1.592 0.921 21.819", "Ga 0.052 3.654 26.679", "Ga 1.596 0.979 26.679", "Ga 3.140 3.653 26.679", "N -1.592 0.921 23.759", "N 0.006 3.678 23.789", "N 1.595 0.927 23.789", "N 3.184 3.679 23.789", "Ga -1.592 -0.880 24.465", "Ga -0.032 1.822 24.465", "Ga 1.595 -0.919 24.338", "Ga 3.222 1.822 24.465"]}}, "notes_on_the_results": {"doubts": ["HSE06 gave no result. The electrons didn't converge.", "The narrow slab relaxed without the dipole correction, though its faces' levels differ by 1.3 eV. With it its ions would move a little, and those levels with them.", "The cut's two faces differ, and charge or a field can pass between them through so thin a slab. The work may then depend on its thickness. The rigid cut has no gap, as is usual for a polar cut, whose work may be much lower with a stepped cut in a larger cell than was searched.", "HSE06 gave no result in the wider cell. One of its runs didn't converge, or ran out of time, from either of two starts."]}, "run_times": ["r²SCAN relaxation of the crystal, in VASP (4 atoms): 266 s on 16 vCPUs (AMD EPYC).", "a search of cuts and their faces on the learned potential PET-MAD (16 atoms): 126 s on 16 vCPUs (AMD EPYC).", "r²SCAN relaxation of a slab, in VASP, 2 runs (16 atoms): 1,212 to 1,892 s each on 16 vCPUs (AMD EPYC).", "r²SCAN relaxation of a slab, from a shake, in VASP (16 atoms): 11,544 s on 16 vCPUs (AMD EPYC).", "r²SCAN single point of the closed cell, in VASP, 2 runs (16 atoms): 70 to 235 s each on 16 vCPUs (AMD EPYC, Intel Xeon).", "r²SCAN single point of a slab, in VASP, 5 runs (16 to 64 atoms): 1,613 to 25,170 s each on 32 vCPUs (AMD EPYC, Intel Xeon).", "r²SCAN single point of a partly opened cut, in VASP, 11 runs (16 atoms): 286 to 879 s each on 16 vCPUs (AMD EPYC, Intel Xeon).", "PBEsol relaxation of the crystal, in VASP (4 atoms): 34 s on 16 vCPUs (AMD EPYC).", "PBEsol single point of the closed cell, in VASP (16 atoms): 127 s on 16 vCPUs (AMD EPYC).", "PBEsol single point of a slab, in VASP, 2 runs (16 atoms): 231 to 396 s each on 16 vCPUs (AMD EPYC, Intel Xeon).", "PBEsol single point of a partly opened cut, in VASP (16 atoms): 78 s on 16 vCPUs (AMD EPYC).", "r²SCAN+rVV10 single point of the closed cell, in VASP (16 atoms): 235 s on 16 vCPUs (Intel Xeon).", "r²SCAN+rVV10 single point of a slab, in VASP, 3 runs (16 atoms): 1,003 to 1,448 s each on 16 vCPUs (AMD EPYC, Intel Xeon).", "r²SCAN+rVV10 single point of a partly opened cut, in VASP (16 atoms): 463 s on 16 vCPUs (Intel Xeon).", "HSE06 single point of the closed cell, in VASP (16 atoms): 1,027 s on 32 vCPUs (AMD EPYC).", "HSE06 single point of a slab, in VASP, 2 runs (16 to 64 atoms): 6,983 to 28,727 s each on 32 vCPUs (AMD EPYC).", "a single point, in VASP, with no result: 3,009 s on 16 vCPUs (AMD EPYC).", "r²SCAN single point of a slab, in VASP, 2 runs (16 atoms): 1,490 to 6,481 s each on 16 vCPUs (AMD EPYC, Intel Xeon).", "a search of faces in a wider cell on the learned potential PET-MAD, 8 runs (32 to 64 atoms): 980 to 8,846 s each on 16 vCPUs (AMD EPYC, Intel Xeon).", "r²SCAN relaxation of a slab, in VASP, 8 runs (64 atoms): 3,055 to 16,770 s each on 32 vCPUs (AMD EPYC, Intel Xeon).", "r²SCAN trial of moments, in VASP, 4 runs (64 atoms): 3,230 to 17,167 s each on 32 vCPUs (AMD EPYC, Intel Xeon).", "r²SCAN relaxation of a slab, from a shake, in VASP (64 atoms): 6,063 s on 32 vCPUs (AMD EPYC).", "PBEsol single point of a slab, in VASP, 2 runs (64 atoms): 2,145 to 2,936 s each on 32 vCPUs (AMD EPYC, Intel Xeon).", "r²SCAN+rVV10 single point of a slab, in VASP, 2 runs (64 atoms): 6,596 to 7,712 s each on 32 vCPUs (AMD EPYC).", "a single point, in VASP, with no result as it passed its time limit, 2 runs: 36,004 s each on 32 vCPUs (AMD EPYC).", "r²SCAN phonons and stiffness of the unstrained crystal, in VASP (32 atoms): 2,977 s on 32 vCPUs (AMD EPYC)."]}